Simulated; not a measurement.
{"formula": "NiPt4Al", "space_group": "Cmmm", "property": "magnetocrystalline anisotropy and orbital moments", "method": {"name": "r²SCAN with spin–orbit coupling, in the projected form, by second variation, summed by tetrahedra", "program": "dft", "known_error": "On 20 ferromagnetic metals in our tests, given their measured structures and orders, it had the measured easy direction for 16 and the anisotropy constant within a factor of two for 10, but another order can reverse its sign. r²SCAN has no unique form for spins that can tilt. On 60 random magnets with small cells, in the DFT code but with smearing, older PAW data and coarser k-meshes, the spin–orbit part in its multicollinear form, which we trust less, differed from the projected form's by a median of 21%, and had the other sign for 6. In the projected form, second variation came within 10% of self-consistent runs for 56 of the 58 of those that had both."}, "notes": ["With so heavy an element, second variation can be a third off a self-consistent result.", "The anisotropy is for 0 K, and includes the dipolar energy. We haven't tested the orbital moments against measurements.", "An element's sites are numbered as they come in the structure.", "The remaining notes are on the crystal's structure and ground state.", "r²SCAN can give a metal moments that are too large, or that the real one lacks, and can choose the wrong order."], "structure": {"cell": {"a": 3.903, "b": 11.191, "c": 3.886}, "sites": [["Ni", "2a", 0, 0, 0], ["Pt", "4i", 0, 0.343, 0], ["Pt", "4j", 0, 0.1544, 0.5], ["Al", "2c", 0.5, 0, 0.5]], "relaxed_in": "r²SCAN", "starting_structure": "a guess, made by putting other elements into another crystal's structure, and relaxing or resizing it with learned potentials"}, "values": {"anisotropy_constant_MJ_per_m3": 0.67, "anisotropy_energy_meV_per_magnetic_atom": 0.36, "easy_axis": "a", "hard_axis": "b", "direction_is_clear_of_the_k_point_error": true, "spin_magnetisation_T": 0.18, "orbital_moments_μB": {"spins along a": {"Ni": -0.01, "Pt1": 0.017, "Pt2": 0.044}, "spins along c": {"Ni": -0.023, "Pt1": 0.031, "Pt2": 0.033}}}, "ground_state": {"method": "r²SCAN", "program": "dft", "energy_above_hull_meV_per_atom": 0, "magnetic_order": "ferromagnetic"}, "notes_on_the_results": {"notes": ["Spin–orbit coupling is added to the collinear state by second variation. In r²SCAN the spin moments within atomic spheres are Ni 0.92, Pt1 0.12, Pt2 0.14 μB.", "The easiest direction is a. Spins along c cost 0.355 meV per magnetic atom more, and along b, the hardest, 1.564. The barrier between the first two is K = 0.67 MJ/m³, to within about 0.19 from the k-points and how they are summed.", "In meV per magnetic atom, the energy along c less that along a is made of +0.251 from spin–orbit coupling in second variation with smearing, +0.104 from removing the smearing and +0.000 from the dipolar fields between the atoms (without a sample's shape). Half the change in each element's spin–orbit energy is Ni +0.047, Pt +0.378, Al +0.000. That splits what two elements cause together equally between them, and would add up to the first part if second order were exact. Here the shares add up to +0.425, which is far from it, so they are at best a rough guide to which element causes the anisotropy.", "Orbital moments are means over a site's atoms, projected on orthogonalised (Löwdin) atomic orbitals, in second variation, and positive where parallel to the atom's spin.", "The anisotropy field 2|K|/M would be 9.2 T and the hardness 5.03, but no field, magnetic hardness or energy product is given as a value where μ₀M is under 0.2 T.", "The dipolar part is summed over the spin density of the run without spin–orbit coupling. It leaves out each atom's field on itself, taking an atom to be all the points that lie nearest to it.", "In its projected form, r²SCAN sees the spin density only along the direction that is being tested, so a tilt of the spins away from that direction has no exchange field.", "By the DFT code's own check, second variation's spin–orbit part may be off even in sign, through terms of higher order in the coupling or too coarse a k-mesh.", "The finest k-mesh has 16,200 points. The directions' energies are summed on it by tetrahedra, which have no smearing but converge more slowly with the k-mesh. The density, the spin and orbital moments and the elements' shares have a Gaussian smearing of 0.1 eV. The PAW data and the cutoff, of 627 eV, are the defaults of the DFT code."]}, "run_times": {"this_property": ["r²SCAN single point (6 atoms, 600 k-points, spin-polarised): 94 s on 4 vCPUs (Intel Xeon).", "NumPy and SciPy, dipolar sum over the spin density: 9 s on 4 vCPUs (Intel Xeon).", "r²SCAN single point with force-theorem magnetic anisotropy, continued from the converged state, 2 runs (6 atoms, 600 k-points, spin-polarised): 12 min (4,800-point k-mesh for the non-self-consistent bands) and 26 min (16,200-point k-mesh for the non-self-consistent bands) on 4 vCPUs (Intel Xeon).", "Together these used 2.7 vCPU-hours."]}}